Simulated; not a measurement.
{"material": "Pm-3m Ti₃AlC(111) on R-3m Ba₃As₂O₈(0001)", "family": "metals on semiconductors and insulators", "design": {"substrate": "Ba3As2O8", "film": "Ti3AlC", "fit": 1}, "method": "One abrupt interface between two stoichiometric slabs in vacuum, at 0 K, with the film strained to the substrate. Indices are on the axes of each space group's standard setting. Each crystal was relaxed beforehand in r²SCAN+rVV10 in VASP. The learned potential PET-MAD ranked its faces and endings, and with D3 chose the arrangement, and but for magnetic metals and some other magnets set the film's thinning and inner displacements and each slab's far face, which DFT holds as they are. r²SCAN+rVV10 in our DFT code (PAW, 480 eV, dipole correction) relaxed up to 6 Å on each side of the interface, and the same atoms of each slab alone, for up to three pairs of endings. The values are those of the pair with the highest work of separation less the cost of its two cuts, which is the potential's less what the bare slabs gain in DFT. Band edges are those of the unstrained bulk crystals in HSE06, plus any spin–orbit shift from r²SCAN in VASP, lined up by the atoms' potentials in each slab's middle, and followed to the interface along any field there.", "check_against_measurements": {"summary": "The barriers were compared with published measurements on 249 pairs, whatever face was measured and with a pair's two barriers related by its measured gap, and were 0.45 eV off for electrons and 0.53 for holes (root mean square), with the largest misses on wide gaps. Their differences between two substrates under one metal beat predicting none, though for electrons only narrowly without the gaps of over 5 eV, but those between two metals on one substrate didn't: they were 0.44 eV off against 0.38, though 70% of those measured at 0.2 eV or more had the right sign. The works were compared with those of 62 pairs, mostly from liquid drops on ceramics or glass and then raised by 28% (the median by which the solid metals' calculated surface energies exceed their liquids' measured surface tensions), and were 0.76 J/m² too high on average, most of all on nitrides, SiC and diamond, and their differences were worse than predicting none (1.04 against 0.54 J/m²). The dipole is unchecked. Where two metals' barriers were calculated to differ by 0.65 eV or more, the measured difference was typically a third of that, so a ranking of metals is the calculation's, and may not hold in real contacts. The 25 electron barriers that were calculated at 0.6 eV or less, with 1.5 eV or more for holes, were 0.5 eV too low on average. About a fifth of the library was added after this comparison: most of its magnets, ordered alloys and semimetals, every crystal of over 24 atoms, and those with Pr, Nd or a noble gas. Eleven electron barriers with those metals, seven of them Cr's, were then 0.77 eV off, or 0.43 without Cr on BN, which was 2.2 eV too low. Three more were stopped unfinished.", "properties": {"electron barrier": {"bar": "missed, with an error in a change of substrate of 0.63 eV, against a bar of 0.40 and 1.31 for predicting no change", "least_change_taken_as_resolved": "0.65 eV"}, "hole barrier": {"bar": "missed, with an error in a change of substrate of 0.80 eV, against a bar of 0.40 and 1.71 for predicting no change", "least_change_taken_as_resolved": "0.8 eV"}}, "failed": {"a barrier's change between two metals on one substrate": "an error of 0.44 eV, against a bar of 0.40 and 0.38 for predicting no change", "work of separation": "an error in a change of 1.04 J/m², against a bar of 0.45 and 0.54 for predicting no change"}}, "known_limit": "Against measurements of liquid metals on crystals with a gap, this method's works of separation did worse than predicting no change. They are those of ideal, clean faces, and can be many times the measured ones, above all on diamond, SiC and nitrides. Our DFT code often warns that a k-mesh, which is shifted off Γ, lacks the crystal's symmetry. For 107 bulk crystals with that warning, the HSE06 gaps were within 0.1 eV of VASP's. Its effect on the slabs is untested.", "warnings": ["Nothing tests how far the two crystals would react in time, or whether this interface could be grown. Other faces, endings or oxygen contents can give very different values."], "caution": "Some of these results are doubtful; see the notes after them.", "substrate": {"formula": "Ba3As2O8", "space_group": "R-3m", "lattice_lengths_A": [5.752, 5.752, 21.204], "face": "(0001)", "cells_in_the_ending": 1, "outer_planes_before_relaxing": "Ba, O₃ at 0.6 Å, As at 1.1 Å, BaO₂ at 2.7 Å", "on_the_relaxed_bare_face": "each element's outermost atom lies at a depth of 0.0 Å for Ba, 0.4 Å for O and 1.0 Å for As", "hse06_gap_eV": 6.27, "r2scan_rvv10_gap_without_spin_orbit_coupling_eV": 5.1, "spin_orbit_coupling_included": true, "bare_ionisation_energy_eV": 5.75, "bare_electron_affinity_eV": -0.51}, "film": {"formula": "Ti3AlC", "space_group": "Pm-3m", "lattice_lengths_A": [4.163, 4.163, 4.163], "face": "(111)", "cells_in_the_ending": 1, "outer_planes_before_relaxing": "Ti₃Al, C at 1.2 Å, Ti₃Al at 2.4 Å", "on_the_relaxed_bare_face": "each element's outermost atom lies at a depth of 0.0 Å for Al, 0.1 Å for Ti and 1.3 Å for C", "note": "The lattice lengths are the unstrained crystal's, and the bare levels the strained film's.", "bare_work_function_eV": 4.43}, "fit": "1 cell of Ti₃AlC(111) on 1 of Ba₃As₂O₈(0001), with [1-10] along [1-210], in 28.7 Å² and 64 atoms; the film is strained by −2.3% and −2.3% in the plane and +2.1% along its normal", "values": {"electron_barrier_eV": 1.03, "hole_barrier_eV": 5.24, "work_of_separation_J_per_m2": 2.47, "shortest_distance_across_A": 1.83, "interface_dipole_eV": 3.92}, "standard_errors": {}, "definitions": {"electron_barrier_eV": "The substrate's conduction edge less the Fermi level.", "hole_barrier_eV": "The Fermi level less the substrate's valence edge.", "work_of_separation_J_per_m2": "The energy to part the interface into two relaxed slabs, with the film still strained.", "shortest_distance_across_A": "The shortest distance between an atom of the substrate and one of the film.", "interface_dipole_eV": "How far joining raises the film's levels against the substrate's, from where a common vacuum level puts them."}, "search": ["the learned potential PET-MAD, with D3's dispersion, relaxed 32 placings of 2 pairs of endings, and has a work of separation of 2.55 J/m² for this one", "Ba₃As₂O₈ ends, before relaxing and in one cell of its face, in Ba, O₃ at 0.6 Å, As at 1.1 Å, BaO₂ at 2.7 Å", "Ti₃AlC ends, before relaxing and in one cell of its face, in Ti₃Al, C at 1.2 Å, Ti₃Al at 2.4 Å"], "other_endings": [], "bonding": "shortest distance across 1.83 Å (Ti–O, the film's atom first); contacts within 1.17 times their covalent radii and 0.7 Å of both atoms' shortest: Ti–O 17.5 per nm² at 1.83–2.45 Å, Al–Ba 3.5 per nm² at 3.06 Å", "structure": {"cell_A": [[5.752, 0.0, 0.0], [-2.876, 4.981, 0.0], [0.0, 0.0, 46.08]], "symbols": "Ba O O O As O Ba O As O O O Ba Ba O O O As O Ba O As O O O Ba Ba O O O As O Ba O As O O O Ba C Ti Ti Ti Al C Ti Ti Ti Al C Ti Ti Ti Al C Ti Ti Ti Al C Ti Ti Ti Al", "substrate_atoms": 39, "positions_from_the_learned_potential_A": [[-2.87, 4.98, 6.72], [4.26, 2.44, 7.15], [1.51, 2.47, 7.16], [2.86, 0.08, 7.14], [2.88, 1.66, 7.75], [2.88, 4.98, 9.17], [0.0, 3.33, 9.23], [2.88, 1.65, 9.44], [-2.88, 4.98, 10.87], [1.49, 4.18, 11.42], [-1.49, 4.18, 11.42], [-0.0, 1.6, 11.42], [2.88, 1.66, 11.99], [-0.0, 3.32, 13.64], [1.39, 0.8, 14.21], [4.36, 0.8, 14.21], [2.88, 3.38, 14.21], [-0.0, 0.0, 14.79], [0.0, 3.32, 16.22], [2.88, 1.66, 16.35], [2.88, 4.98, 16.48], [-0.0, 3.32, 17.91], [-1.39, 2.52, 18.49], [1.39, 2.52, 18.49], [0.0, 4.92, 18.49], [-0.0, 0.0, 19.06], [2.88, 1.66, 20.71], [1.4, 4.16, 21.4], [-1.4, 4.16, 21.41], [-0.0, 1.74, 21.15], [0.0, 3.31, 21.82], [2.85, 1.03, 23.79], [-0.01, 0.33, 23.53], [0.02, 2.95, 23.47], [2.88, 2.2, 25.1], [1.54, 1.63, 26.1], [4.19, 1.51, 26.11], [2.98, 4.72, 27.11], [-0.06, 3.88, 25.77], [0.02, 3.79, 39.36], [1.44, 4.6, 38.33], [-1.39, 4.6, 38.33], [0.02, 2.15, 38.33], [2.9, 2.13, 38.14], [0.02, 0.46, 37.07], [1.46, 1.29, 35.82], [4.34, 1.29, 35.81], [2.9, 3.79, 35.82], [0.02, 3.79, 35.8], [2.9, 2.13, 34.59], [-1.42, 2.95, 33.38], [1.46, 2.96, 33.38], [2.9, 0.46, 33.38], [0.02, 0.46, 33.38], [0.02, 3.78, 32.17], [1.49, 4.63, 30.99], [-1.43, 4.64, 30.96], [0.03, 2.12, 30.93], [2.91, 2.08, 30.89], [0.02, 0.48, 29.65], [1.34, 1.13, 28.1], [4.41, 1.12, 28.11], [2.88, 3.66, 28.59], [0.04, 3.73, 28.83]], "relaxed_positions_A": [[-2.87, 4.98, 6.72], [4.26, 2.44, 7.15], [1.51, 2.47, 7.16], [2.86, 0.08, 7.14], [2.88, 1.66, 7.75], [2.88, 4.98, 9.17], [0.0, 3.33, 9.23], [2.88, 1.65, 9.44], [-2.88, 4.98, 10.87], [1.49, 4.18, 11.42], [-1.49, 4.18, 11.42], [0.0, 1.6, 11.42], [2.88, 1.66, 11.99], [0.0, 3.32, 13.64], [1.39, 0.8, 14.21], [4.36, 0.8, 14.21], [2.88, 3.38, 14.21], [0.0, 0.0, 14.79], [0.0, 3.32, 16.22], [2.88, 1.66, 16.35], [2.88, 4.98, 16.48], [0.0, 3.32, 17.91], [-1.39, 2.52, 18.49], [1.39, 2.52, 18.49], [0.0, 4.92, 18.49], [0.0, 0.0, 19.06], [2.88, 1.66, 20.71], [1.39, 4.19, 21.22], [-1.41, 4.14, 21.37], [-0.02, 1.76, 21.09], [0.03, 3.33, 21.73], [2.89, 1.06, 23.53], [-0.06, 0.41, 23.55], [0.22, 3.01, 23.37], [2.88, 2.2, 24.88], [1.49, 1.64, 25.78], [4.13, 1.43, 25.9], [3.12, 4.73, 26.86], [-0.2, 3.93, 25.63], [0.02, 3.74, 39.17], [1.44, 4.56, 38.14], [-1.39, 4.56, 38.14], [0.03, 2.11, 38.14], [2.9, 2.08, 37.95], [0.02, 0.42, 36.88], [1.46, 1.25, 35.63], [4.34, 1.25, 35.62], [2.9, 3.75, 35.63], [0.03, 3.75, 35.61], [2.9, 2.08, 34.4], [-1.41, 2.91, 33.19], [1.46, 2.91, 33.19], [2.9, 0.42, 33.19], [0.03, 0.42, 33.19], [0.02, 3.74, 31.97], [1.51, 4.6, 30.81], [-1.45, 4.61, 30.78], [0.03, 2.06, 30.77], [2.9, 2.06, 30.67], [0.01, 0.46, 29.44], [1.31, 1.16, 27.93], [4.31, 1.12, 27.97], [2.86, 3.67, 28.33], [0.04, 3.69, 28.67]], "largest_force_eV_per_A": 0.063}, "notes_on_the_results": {"warnings": ["The slab of Ba₃As₂O₈ carries a field, by which its levels are put 0.22 eV lower at the interface than in its middle. The values are less sure for that.", "The joined cell has rearranged, moving an atom of O in Ba₃As₂O₈ by 2.0 Å, and another search could end elsewhere.", "The crystals have begun to react or mix, and the values include that. These atoms have lost at least half of their shortest bonds to their own crystal, and are bonded to the other: 1 O of Ba₃As₂O₈ (from As to Ti)."]}, "run_times": ["structure search with the learned potential PET-MAD and D3 (64 atoms): 196 s on 16 vCPUs (Intel Xeon).", "r²SCAN+rVV10 potentials and edges of a bulk crystal in our DFT code (13 atoms): 8 s on 16 vCPUs (AMD EPYC).", "HSE06 band edges of a bulk crystal in our DFT code (13 atoms): 15 s on 16 vCPUs (AMD EPYC).", "r²SCAN+rVV10 relaxation of a slab in our DFT code (64 atoms): 3,098 s on 16 vCPUs (Intel Xeon).", "r²SCAN+rVV10 single point of a slab in our DFT code (64 atoms): 846 s on 16 vCPUs (AMD EPYC).", "r²SCAN+rVV10 relaxation of a slab in our DFT code, 2 runs (25 to 39 atoms): 63 to 131 s each on 16 vCPUs (AMD EPYC, Intel Xeon).", "r²SCAN+rVV10 single point of a slab in our DFT code, 2 runs (25 to 39 atoms): 24 to 188 s each on 16 vCPUs (AMD EPYC, Intel Xeon)."]}